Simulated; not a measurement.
{"material": "Pnnm RuP₂(010) on C2/m HgCdO₂(11-1)", "family": "junctions of semiconductors and insulators", "design": {"substrate": "HgCdO2", "film": "RuP2", "fit": 1}, "method": "One abrupt interface between two stoichiometric slabs in vacuum, at 0 K, with the film strained to the substrate. Indices are on the axes of each space group's standard setting. Each crystal was relaxed beforehand in r²SCAN+rVV10 in VASP. The learned potential PET-MAD ranked its faces and endings, and with D3 chose the arrangement, and but for magnetic metals and some other magnets set the film's thinning and inner displacements and each slab's far face, which DFT holds as they are. r²SCAN+rVV10 in our DFT code (PAW, 480 eV, dipole correction) relaxed up to 6 Å on each side of the interface, and the same atoms of each slab alone, for up to three pairs of endings. The values are those of the pair with the highest work of separation less the cost of its two cuts, which is the potential's less what the bare slabs gain in DFT. Band edges are those of the unstrained bulk crystals in HSE06, plus any spin–orbit shift from r²SCAN in VASP, lined up by the atoms' potentials in each slab's middle, and followed to the interface along any field there.", "check_against_measurements": {"summary": "The valence offsets were compared with published measurements on 103 pairs, whatever face was measured, and the conduction offsets on 40, many of them derived from measured gaps. They were 0.91 and 0.93 eV off (root mean square). Half of the valence offsets were within 0.38 eV, but 19 missed by over 1 eV, and the worst by 3.9 eV. Sorted afterwards, those with a face that is said to be made neutral by a partly filled plane, or with a warning of a field, did no better than predicting no change, and those with a gap of over 6 eV were about 1.2 eV off. The work and the dipole are unchecked. About a fifth of the library was added after this comparison: most of its magnets, ordered alloys and semimetals, every crystal of over 24 atoms, and those with Pr, Nd or a noble gas.", "properties": {"valence offset": {"bar": "missed, with a mean error in a change of 0.92 eV, against a bar of 0.35 and 1.76 for predicting no change", "least_change_taken_as_resolved": "0.95 eV"}, "conduction offset": {"bar": "missed, with a mean error in a change of 0.70 eV, against a bar of 0.35 and 1.42 for predicting no change", "least_change_taken_as_resolved": "0.95 eV"}}}, "known_limit": "Our DFT code often warns that a k-mesh, which is shifted off Γ, lacks the crystal's symmetry. For 107 bulk crystals with that warning, the HSE06 gaps were within 0.1 eV of VASP's. Its effect on the slabs is untested.", "warnings": ["Nothing tests how far the two crystals would react in time, or whether this interface could be grown. Other faces, endings or oxygen contents can give very different values."], "caution": "Some of these results are doubtful; see the notes after them.", "substrate": {"formula": "HgCdO2", "space_group": "C2/m", "lattice_lengths_A": [6.019, 3.463, 6.466], "face": "(11-1)", "cells_in_the_ending": 1, "outer_planes_before_relaxing": "O, HgCd at 0.6 Å, O at 1.1 Å, O at 2.8 Å", "on_the_relaxed_bare_face": "each element's outermost atom lies at a depth of 0.0 Å for O, 0.4 Å for Hg and 0.5 Å for Cd", "hse06_gap_eV": 1.85, "r2scan_rvv10_gap_without_spin_orbit_coupling_eV": 0.79, "spin_orbit_coupling_included": true, "bare_ionisation_energy_eV": 6.23, "bare_electron_affinity_eV": 4.38}, "film": {"formula": "RuP2", "space_group": "Pnnm", "lattice_lengths_A": [5.105, 5.891, 2.889], "face": "(010)", "cells_in_the_ending": 1, "outer_planes_before_relaxing": "P, Ru at 0.7 Å, P at 1.5 Å, P at 2.9 Å", "on_the_relaxed_bare_face": "each element's outermost atom lies at a depth of 0.0 Å for P and 1.0 Å for Ru", "note": "The lattice lengths are the unstrained crystal's, and the bare levels the strained film's.", "hse06_gap_eV": 1.05, "r2scan_rvv10_gap_without_spin_orbit_coupling_eV": 0.61, "spin_orbit_coupling_included": true, "bare_ionisation_energy_eV": 6.12, "bare_electron_affinity_eV": 5.08}, "fit": "5 cells of RuP₂(010) on 3 of HgCdO₂(11-1), with [102] along [011], in 69.1 Å² and 216 atoms; the film is strained by −1.4% and −4.9% in the plane and +1.0% along its normal", "values": {"valence_offset_eV": 0.18, "conduction_offset_eV": -0.62, "work_of_separation_J_per_m2": 1.55, "shortest_distance_across_A": 1.53, "interface_dipole_eV": 0.07, "alignment": "straddling (type I), with the lower conduction edge in RuP₂ and the higher valence edge in RuP₂"}, "standard_errors": {}, "definitions": {"valence_offset_eV": "The film's valence edge less the substrate's.", "conduction_offset_eV": "The film's conduction edge less the substrate's.", "work_of_separation_J_per_m2": "The energy to part the interface into two relaxed slabs, with the film still strained.", "shortest_distance_across_A": "The shortest distance between an atom of the substrate and one of the film.", "interface_dipole_eV": "How far joining raises the film's levels against the substrate's, from where a common vacuum level puts them."}, "search": ["the learned potential PET-MAD, with D3's dispersion, relaxed 32 placings, and has a work of separation of 1.69 J/m² for this one", "HgCdO₂ ends, before relaxing and in one cell of its face, in O, HgCd at 0.6 Å, O at 1.1 Å, O at 2.8 Å", "RuP₂ ends, before relaxing and in one cell of its face, in P, Ru at 0.7 Å, P at 1.5 Å, P at 2.9 Å"], "other_endings": [], "bonding": "shortest distance across 1.53 Å (P–O, the film's atom first); contacts within 1.17 times their covalent radii and 0.7 Å of both atoms' shortest: P–O 2.9 per nm² at 1.53 Å, Ru–O 1.4 per nm² at 2.23 Å, P–Cd 2.9 per nm² at 2.69–2.89 Å, Ru–Hg 2.9 per nm² at 2.72–3.12 Å", "structure": {"cell_A": [[3.127, 6.635, 0.0], [-7.289, 6.635, 0.0], [0.0, 0.0, 60.48]], "symbols": "O Hg Cd O O Hg Cd O O Hg Cd O O Hg Cd O O Hg Cd O O Hg Cd O O Hg Cd O O Hg Cd O O Hg Cd O O Hg Cd O O Hg Cd O O Hg Cd O O Hg Cd O O Hg Cd O O Hg Cd O O Hg Cd O O Hg Cd O O Hg Cd O O Hg Cd O O Hg Cd O O Hg Cd O O Hg Cd O O Hg Cd O O Hg Cd O P Ru P P Ru P P Ru P P Ru P P Ru P P Ru P P Ru P P Ru P P Ru P P Ru P P Ru P P Ru P P Ru P P Ru P P Ru P P Ru P P Ru P P Ru P P Ru P P Ru P P Ru P P Ru P P Ru P P Ru P P Ru P P Ru P P Ru P P Ru P P Ru P P Ru P P Ru P P Ru P P Ru P P Ru P P Ru P P Ru P P Ru P P Ru P P Ru P P Ru P", "substrate_atoms": 96, "positions_from_the_learned_potential_A": [[-5.1, 5.25, 7.78], [-1.78, 7.18, 8.15], [-3.7, 10.59, 8.28], [-1.94, 9.11, 8.58], [-3.69, 10.78, 10.55], [-3.86, 12.68, 11.02], [-1.96, 9.35, 10.94], [-3.69, 7.94, 11.49], [-1.95, 9.7, 13.22], [-5.25, 4.97, 13.78], [-3.69, 8.29, 13.78], [-1.95, 6.87, 14.35], [-3.68, 8.71, 16.05], [-3.85, 10.61, 16.62], [-1.94, 7.29, 16.62], [-4.02, 12.51, 17.18], [-1.94, 7.71, 18.89], [-2.11, 9.62, 19.45], [-4.02, 12.93, 19.45], [-2.28, 11.52, 20.01], [-3.66, 6.72, 21.72], [-3.83, 8.62, 22.28], [-5.4, 5.3, 22.28], [-4.0, 10.52, 22.85], [-5.34, 5.82, 24.52], [-2.11, 7.51, 25.09], [-3.96, 11.0, 25.04], [-2.32, 9.42, 25.56], [-3.79, 11.61, 27.17], [-3.79, 6.74, 27.63], [-2.28, 9.99, 27.74], [-1.27, 8.41, 28.98], [1.84, 5.25, 7.78], [-5.25, 7.18, 8.15], [0.12, 3.95, 8.28], [-5.41, 9.11, 8.58], [0.13, 4.14, 10.55], [-0.05, 6.04, 11.02], [-5.43, 9.35, 10.94], [0.12, 1.31, 11.49], [-5.43, 9.7, 13.22], [1.69, 4.97, 13.78], [0.13, 1.65, 13.78], [-5.42, 6.87, 14.35], [0.14, 2.07, 16.05], [-0.03, 3.97, 16.62], [-5.42, 7.29, 16.62], [-0.21, 5.88, 17.18], [-5.41, 7.71, 18.89], [-5.58, 9.62, 19.45], [-0.2, 6.3, 19.45], [1.54, 4.88, 20.01], [-7.14, 6.72, 21.72], [-0.02, 1.99, 22.28], [1.55, 5.3, 22.28], [-0.19, 3.89, 22.85], [1.51, 5.65, 24.58], [-5.55, 7.65, 25.25], [-0.21, 4.22, 25.11], [-5.75, 9.54, 25.84], [-0.31, 4.79, 27.48], [-6.47, 6.45, 28.68], [1.68, 3.99, 27.8], [-4.09, 9.32, 28.96], [-1.63, 5.25, 7.78], [1.69, 7.18, 8.15], [-3.35, 3.95, 8.28], [-1.59, 2.47, 8.58], [-3.34, 4.14, 10.55], [-3.52, 6.04, 11.02], [-1.61, 2.71, 10.94], [-0.22, 7.94, 11.49], [-1.61, 3.07, 13.22], [-1.78, 4.97, 13.78], [-0.22, 8.29, 13.78], [1.52, 6.87, 14.35], [-0.21, 8.71, 16.05], [-3.51, 3.97, 16.62], [1.53, 7.29, 16.62], [-3.68, 5.88, 17.18], [1.54, 7.71, 18.89], [-1.76, 2.98, 19.45], [-3.67, 6.3, 19.45], [-1.93, 4.88, 20.01], [-0.19, 6.72, 21.72], [-0.36, 8.62, 22.28], [-1.93, 5.3, 22.28], [-3.66, 3.89, 22.85], [-1.9, 5.63, 24.56], [1.4, 7.51, 25.2], [-3.67, 4.24, 25.06], [-1.86, 2.76, 25.76], [-3.67, 4.55, 27.25], [-0.78, 6.59, 28.25], [-2.0, 3.34, 27.91], [-1.39, 1.4, 28.99], [-6.4, 7.15, 52.7], [-1.18, 1.34, 51.81], [0.71, 6.17, 51.13], [-0.45, 1.52, 49.71], [-0.07, 5.98, 48.92], [1.14, 7.77, 48.17], [-6.46, 7.11, 46.73], [-1.23, 1.33, 45.96], [0.69, 6.17, 45.19], [-0.46, 1.53, 43.75], [-0.08, 5.98, 42.98], [1.14, 7.77, 42.21], [-6.46, 7.11, 40.78], [-1.23, 1.33, 40.01], [0.69, 6.17, 39.24], [-0.46, 1.53, 37.8], [-0.08, 5.98, 37.03], [1.14, 7.77, 36.26], [-6.46, 7.11, 34.82], [-1.22, 1.33, 34.07], [0.7, 6.19, 33.28], [-0.39, 1.52, 31.9], [-0.01, 5.98, 31.17], [1.19, 7.82, 30.42], [0.06, 3.17, 52.7], [-2.01, 4.0, 51.81], [-0.12, 8.82, 51.13], [-1.28, 4.18, 49.71], [-0.9, 8.63, 48.92], [-2.82, 3.79, 48.17], [-0.0, 3.13, 46.73], [-2.06, 3.99, 45.96], [-0.15, 8.82, 45.19], [-1.29, 4.18, 43.75], [-0.91, 8.63, 42.98], [-2.82, 3.79, 42.21], [-0.0, 3.13, 40.78], [-2.06, 3.99, 40.01], [-0.15, 8.82, 39.24], [-1.29, 4.18, 37.8], [-0.91, 8.63, 37.03], [-2.82, 3.79, 36.26], [-0.01, 3.13, 34.82], [-2.05, 3.99, 34.08], [-0.13, 8.84, 33.25], [-1.26, 4.21, 31.89], [-0.85, 8.65, 31.09], [-2.78, 3.92, 30.37], [-0.78, 5.83, 52.7], [-2.85, 6.65, 51.81], [-4.08, 4.84, 51.13], [-2.11, 6.83, 49.71], [-4.86, 4.65, 48.92], [-3.65, 6.45, 48.17], [-0.84, 5.78, 46.73], [-2.89, 6.64, 45.96], [-4.1, 4.84, 45.19], [-2.13, 6.83, 43.75], [-4.87, 4.65, 42.98], [-3.65, 6.45, 42.21], [-0.84, 5.78, 40.78], [-2.89, 6.64, 40.01], [-4.1, 4.84, 39.24], [-2.13, 6.83, 37.8], [-4.87, 4.65, 37.03], [-3.65, 6.45, 36.26], [-0.84, 5.79, 34.81], [-2.88, 6.65, 34.07], [-4.1, 4.85, 33.3], [-2.07, 6.86, 31.86], [-4.84, 4.66, 31.2], [-3.59, 6.43, 30.34], [-1.61, 8.48, 52.7], [-3.68, 9.3, 51.81], [-4.91, 7.5, 51.13], [-2.94, 9.49, 49.71], [-5.69, 7.3, 48.92], [-4.48, 9.1, 48.17], [-1.67, 8.44, 46.73], [-3.72, 9.29, 45.96], [-4.94, 7.49, 45.19], [-2.96, 9.49, 43.75], [-5.7, 7.31, 42.98], [-4.48, 9.1, 42.21], [-1.67, 8.44, 40.78], [-3.72, 9.29, 40.01], [-4.94, 7.49, 39.24], [-2.96, 9.49, 37.8], [-5.7, 7.31, 37.03], [-4.48, 9.1, 36.26], [-1.65, 8.45, 34.8], [-3.71, 9.29, 34.06], [-4.93, 7.5, 33.28], [-2.91, 9.49, 31.86], [-5.66, 7.28, 31.15], [-4.5, 9.09, 30.43], [-2.44, 11.14, 52.7], [-4.51, 11.96, 51.81], [1.54, 3.52, 51.13], [-3.78, 12.14, 49.71], [0.76, 3.32, 48.92], [1.97, 5.12, 48.17], [-2.5, 11.09, 46.73], [-4.55, 11.95, 45.96], [1.52, 3.51, 45.19], [-3.79, 12.14, 43.75], [0.76, 3.33, 42.98], [1.97, 5.12, 42.21], [-2.5, 11.09, 40.78], [-4.55, 11.95, 40.01], [1.52, 3.51, 39.24], [-3.79, 12.14, 37.8], [0.76, 3.33, 37.03], [1.97, 5.12, 36.26], [-2.51, 11.1, 34.82], [-4.55, 11.95, 34.08], [1.53, 3.52, 33.3], [-3.77, 12.12, 31.89], [0.79, 3.34, 31.19], [1.98, 5.14, 30.38]], "relaxed_positions_A": [[-5.1, 5.25, 7.78], [-1.78, 7.18, 8.15], [-3.7, 10.59, 8.28], [-1.94, 9.11, 8.58], [-3.69, 10.78, 10.55], [-3.86, 12.68, 11.02], [-1.96, 9.35, 10.94], [-3.69, 7.94, 11.49], [-1.95, 9.7, 13.22], [-5.25, 4.97, 13.78], [-3.69, 8.29, 13.78], [-1.95, 6.87, 14.35], [-3.68, 8.71, 16.05], [-3.85, 10.61, 16.62], [-1.94, 7.29, 16.62], [-4.02, 12.51, 17.18], [-1.94, 7.71, 18.89], [-2.11, 9.62, 19.45], [-4.02, 12.93, 19.45], [-2.28, 11.52, 20.01], [-3.66, 6.72, 21.72], [-3.83, 8.62, 22.28], [-5.4, 5.3, 22.28], [-4.0, 10.52, 22.85], [-5.35, 5.85, 24.49], [-2.09, 7.57, 25.0], [-3.95, 11.04, 25.02], [-2.3, 9.49, 25.47], [-3.76, 11.63, 27.18], [-3.74, 6.83, 27.43], [-2.31, 9.91, 27.67], [-1.21, 8.44, 28.98], [1.84, 5.25, 7.78], [-5.25, 7.18, 8.15], [0.12, 3.95, 8.28], [-5.41, 9.11, 8.58], [0.13, 4.14, 10.55], [-0.05, 6.04, 11.02], [-5.43, 9.35, 10.94], [0.12, 1.31, 11.49], [-5.43, 9.7, 13.22], [1.69, 4.97, 13.78], [0.13, 1.65, 13.78], [-5.42, 6.87, 14.35], [0.14, 2.07, 16.05], [-0.03, 3.97, 16.62], [-5.42, 7.29, 16.62], [-0.21, 5.88, 17.18], [-5.41, 7.71, 18.89], [-5.58, 9.62, 19.45], [-0.2, 6.3, 19.45], [1.54, 4.88, 20.01], [-7.14, 6.72, 21.72], [-0.02, 1.99, 22.28], [1.55, 5.3, 22.28], [-0.19, 3.89, 22.85], [1.5, 5.67, 24.57], [-5.57, 7.7, 25.2], [-0.22, 4.26, 25.1], [-5.76, 9.61, 25.8], [-0.34, 4.76, 27.57], [-6.37, 6.46, 28.7], [1.69, 4.04, 27.74], [-4.08, 9.43, 29.05], [-1.63, 5.25, 7.78], [1.69, 7.18, 8.15], [-3.35, 3.95, 8.28], [-1.59, 2.47, 8.58], [-3.34, 4.14, 10.55], [-3.52, 6.04, 11.02], [-1.61, 2.71, 10.94], [-0.22, 7.94, 11.49], [-1.61, 3.07, 13.22], [-1.78, 4.97, 13.78], [-0.22, 8.29, 13.78], [1.52, 6.87, 14.35], [-0.21, 8.71, 16.05], [-3.51, 3.97, 16.62], [1.53, 7.29, 16.62], [-3.68, 5.88, 17.18], [1.54, 7.71, 18.89], [-1.76, 2.98, 19.45], [-3.67, 6.3, 19.45], [-1.93, 4.88, 20.01], [-0.19, 6.72, 21.72], [-0.36, 8.62, 22.28], [-1.93, 5.3, 22.28], [-3.66, 3.89, 22.85], [-1.89, 5.65, 24.54], [1.41, 7.54, 25.18], [-3.67, 4.31, 25.08], [-1.86, 2.79, 25.73], [-3.72, 4.52, 27.3], [-0.84, 6.58, 28.29], [-2.06, 3.29, 27.88], [-1.4, 1.39, 29.04], [-6.39, 7.15, 52.78], [-1.18, 1.34, 51.89], [0.72, 6.17, 51.21], [-0.44, 1.52, 49.79], [-0.06, 5.97, 49.0], [1.15, 7.77, 48.25], [-6.45, 7.1, 46.8], [-1.22, 1.33, 46.04], [0.69, 6.16, 45.27], [-0.46, 1.52, 43.83], [-0.07, 5.97, 43.06], [1.15, 7.77, 42.29], [-6.45, 7.1, 40.85], [-1.22, 1.33, 40.09], [0.69, 6.16, 39.32], [-0.46, 1.52, 37.88], [-0.07, 5.97, 37.11], [1.15, 7.77, 36.34], [-6.46, 7.11, 34.89], [-1.22, 1.32, 34.13], [0.69, 6.16, 33.36], [-0.38, 1.49, 31.94], [-0.02, 5.96, 31.24], [1.2, 7.81, 30.47], [0.06, 3.17, 52.78], [-2.01, 3.99, 51.89], [-0.11, 8.82, 51.21], [-1.27, 4.17, 49.79], [-0.89, 8.62, 49.0], [-2.81, 3.79, 48.25], [0.0, 3.12, 46.8], [-2.05, 3.98, 46.04], [-0.14, 8.82, 45.27], [-1.29, 4.17, 43.83], [-0.9, 8.63, 43.06], [-2.81, 3.79, 42.29], [0.0, 3.12, 40.85], [-2.05, 3.98, 40.09], [-0.14, 8.82, 39.32], [-1.29, 4.17, 37.88], [-0.9, 8.63, 37.11], [-2.81, 3.79, 36.34], [-0.01, 3.12, 34.9], [-2.05, 3.98, 34.15], [-0.13, 8.82, 33.32], [-1.29, 4.19, 31.97], [-0.83, 8.65, 31.17], [-2.77, 3.9, 30.4], [-0.77, 5.82, 52.78], [-2.84, 6.65, 51.89], [-4.07, 4.84, 51.21], [-2.1, 6.83, 49.79], [-4.85, 4.64, 49.0], [-3.64, 6.44, 48.25], [-0.83, 5.78, 46.8], [-2.88, 6.64, 46.04], [-4.1, 4.83, 45.27], [-2.12, 6.83, 43.83], [-4.86, 4.65, 43.06], [-3.64, 6.44, 42.29], [-0.83, 5.78, 40.85], [-2.88, 6.64, 40.09], [-4.1, 4.83, 39.32], [-2.12, 6.83, 37.88], [-4.86, 4.65, 37.11], [-3.64, 6.44, 36.34], [-0.84, 5.78, 34.9], [-2.88, 6.64, 34.14], [-4.1, 4.84, 33.37], [-2.11, 6.85, 31.92], [-4.84, 4.65, 31.29], [-3.55, 6.42, 30.33], [-1.6, 8.48, 52.78], [-3.67, 9.3, 51.89], [-4.91, 7.49, 51.21], [-2.94, 9.48, 49.79], [-5.69, 7.3, 49.0], [-4.48, 9.09, 48.25], [-1.66, 8.43, 46.8], [-3.72, 9.29, 46.04], [-4.93, 7.49, 45.27], [-2.95, 9.48, 43.83], [-5.69, 7.3, 43.06], [-4.47, 9.09, 42.29], [-1.66, 8.43, 40.85], [-3.72, 9.29, 40.09], [-4.93, 7.49, 39.32], [-2.95, 9.48, 37.88], [-5.69, 7.3, 37.11], [-4.47, 9.09, 36.34], [-1.66, 8.44, 34.89], [-3.72, 9.28, 34.13], [-4.92, 7.47, 33.35], [-2.9, 9.45, 31.93], [-5.62, 7.27, 31.18], [-4.49, 9.1, 30.49], [-2.43, 11.13, 52.78], [-4.5, 11.95, 51.89], [1.55, 3.51, 51.21], [-3.77, 12.13, 49.79], [0.77, 3.32, 49.0], [1.98, 5.11, 48.25], [-2.49, 11.09, 46.8], [-4.55, 11.94, 46.04], [1.53, 3.51, 45.27], [-3.78, 12.14, 43.83], [0.76, 3.32, 43.06], [1.98, 5.11, 42.29], [-2.49, 11.09, 40.85], [-4.55, 11.94, 40.09], [1.53, 3.51, 39.32], [-3.78, 12.14, 37.88], [0.76, 3.32, 37.11], [1.98, 5.11, 36.34], [-2.51, 11.09, 34.9], [-4.55, 11.94, 34.15], [1.53, 3.51, 33.37], [-3.78, 12.14, 31.93], [0.79, 3.33, 31.28], [1.97, 5.13, 30.4]], "largest_force_eV_per_A": 0.051}, "notes_on_the_results": {"warnings": ["The joined cell has rearranged, moving an atom of O in HgCdO₂ by 1.4 Å, and another search could end elsewhere.", "The crystals have begun to react or mix, and the values include that. These atoms have lost at least half of their shortest bonds to their own crystal, and are bonded to the other: 1 Hg of HgCdO₂ (from O to Ru) and 2 O of HgCdO₂ (from Hg to P)."]}, "run_times": ["structure search with the learned potential PET-MAD and D3 (216 atoms): 501 s on 16 vCPUs (AMD EPYC).", "r²SCAN+rVV10 potentials and edges of a bulk crystal in our DFT code, 2 runs (4 to 6 atoms): 4 to 6 s each on 16 vCPUs (AMD EPYC).", "HSE06 band edges of a bulk crystal in our DFT code, 2 runs (4 to 6 atoms): 5 to 6 s each on 16 vCPUs (AMD EPYC).", "r²SCAN+rVV10 relaxation of a slab in our DFT code, 3 runs (96 to 216 atoms): 61 to 611 s each on 16 vCPUs (AMD EPYC, Intel Xeon).", "r²SCAN+rVV10 single point of a slab in our DFT code, 3 runs (96 to 216 atoms): 78 to 376 s each on 16 vCPUs (AMD EPYC)."]}